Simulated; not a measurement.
{"formula": "Mg3Rh2Ga7", "space_group": "C2/c", "property": "orbital make-up of the electronic states", "method": {"name": "r²SCAN, with Löwdin's projections of the states", "program": "our DFT code", "known_error": "In our tests on 61 crystals, our DFT code and VASP agreed within 0.05 eV on a centre and 1 point on a share nine times in ten, but another choice of orbitals often changes a share by 10 to 60% of itself, and typically moves a centre by 0.1 eV, or by 0.3 for an early metal's d and 0.7 for a metal's p."}, "notes": ["Our DFT code projects the states on free atoms' orbitals, made orthogonal by Löwdin's method, and our own script averages over energy, so counts and shares are approximate.", "A shell's centre is the mean energy of the middle 80% of its filled states, over all its element's atoms, and its marks are the means around their 10% and 90% points. Its count includes its share of the bonds, so a formally empty shell has one too.", "Energies are from the Fermi level, and states are counted down to −12 eV, or −17 for Ga 4s and Ga 4p. A shell may have gaps between its marks, so its centre is a mean and needn't be a level. Weight in a distant band can pull a mark far out, and the centre too.", "Densities of states are of both spins, and are converged to about 5%, except beside narrow peaks and in dips. Those at the Fermi level are averaged over about 0.1 eV, so beside a steep edge they take in its tail.", "The rest of the states lies in shells that aren't named, such as most elements' outer s, or in no orbital, as between the atoms. Most metals' empty p shells aren't projected on, so their neighbours' counts and shares take in part of that weight."], "values": {"filled_shells": {"Rh 4d": {"electrons_per_atom": 8.5, "centre_eV": -3.11, "lower_mark_eV": -5.0, "upper_mark_eV": -1.6}, "Ga 4s": {"electrons_per_atom": 1.2, "centre_eV": -6.61, "lower_mark_eV": -9.8, "upper_mark_eV": -2.2}, "Ga 4p": {"electrons_per_atom": 2.3, "centre_eV": -3.64, "lower_mark_eV": -8.1, "upper_mark_eV": -0.8}}, "states_at_the_fermi_level_per_eV_per_atom": 0.3, "mean_states_per_eV_per_atom_in_ranges_from_the_fermi_level": {"−1.5 to 0 eV": 0.34, "−0.3 to 0 eV": 0.31, "0 to 0.3 eV": 0.31, "0 to 1.5 eV": 0.29}, "shares_at_the_fermi_level_percent": {"Ga 4p": 57, "Rh 4d": 21, "Ga 4s": 11, "the rest": 11}, "states_at_the_fermi_level_per_eV_per_atom_of_its_element": {"Rh 4d": 0.38, "Ga 4s": 0.055, "Ga 4p": 0.29}}, "structure": {"cell": {"a": 9.19, "b": 9.449, "c": 9.573, "beta": 93.3}, "sites": [["Mg", "4e", 0, 0.1407, 0.25], ["Mg", "8f", 0.1877, 0.4455, 0.3054], ["Rh", "8f", 0.2453, 0.2759, 0.8511], ["Ga", "4e", 0, 0.7774, 0.25], ["Ga", "8f", 0.059, 0.3714, 0.0173], ["Ga", "8f", 0.122, 0.0612, 0.9731], ["Ga", "8f", 0.2208, 0.3359, 0.5964]], "relaxed_in": "r²SCAN", "starting_structure": "a guess, made by putting other elements into another crystal's structure, and relaxing or resizing it with learned potentials"}, "ground_state": {"method": "r²SCAN", "program": "our DFT code", "energy_above_hull_meV_per_atom": 0, "magnetic_order": "none"}, "notes_on_the_results": {"notes": ["Within 1.5 eV of the Fermi level the density of states, per eV and atom and averaged over about 0.1 eV, is highest (0.50) at −1.40 eV. Within 1.5 eV of the Fermi level it is lowest (0.22) at +1.45 eV."]}, "run_times": {"this_property": ["Our DFT code, r²SCAN single point with density of states (24 atoms, 144 k-points, 700-point k-mesh for the density of states): 89 s on 16 vCPUs (AMD EPYC)."]}}